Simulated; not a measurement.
{"title": "Pt dissolved in Ta₄N₅", "series": ["Guests in Ta₄N₅, between the sites", "Guests in Ta₄N₅, on the N site", "Guests in Ta₄N₅, on the Ta site", "Pt in conducting nitrides, between the sites", "Pt in conducting nitrides, on a metal's site", "Pt in conducting nitrides, on a non-metal's site"], "method": "Plane-wave PAW DFT in our DFT code, in a neutral periodic cell of the ideal crystal, of fixed size, at 0 K, with no zero-point energy or spin–orbit coupling. The learned potential PET-MAD-S 1.6 proposed starting structures, and gives none of the values. r²SCAN relaxed them with quicker settings: a 2×2×2 k-mesh, a smearing of 0.2 eV, coarser grids, larger cores for a host's late metals, and plane waves that fade out around 390 eV. r²SCAN's energies are single points at those structures, on a 5×5×5 mesh (interpolated from a coarser one) with that cutoff at 570 eV and a search for lower electronic and magnetic states, and are extrapolated from a smearing of 0.1 eV to none. PBEsol, RPBE and optB86b-vdW gave single points on the coarse mesh, with spin only where r²SCAN has moments and with those structures stretched to each one's own lattice, and take r²SCAN's correction for the mesh. Tantalum has 13 valence electrons.", "definitions": "A solution energy is that of putting one guest atom in the crystal, and is positive where that costs energy. The guest comes from face-centred cubic Pt. A removed host atom goes to a reservoir at either of two limits. Each is where the host meets that pure element (body-centred cubic Ta; N₂ gas) or, if that comes first, where the other element's vacancies cost nothing. Each method has its own limits, which are named as in r²SCAN. These are outer bounds, which ignore antisites, the host's other compounds and any that the guest would form. A relaxation volume is by how much the defect would swell the crystal at a fixed shape (which the bulk modulus also assumes), from the cell's pressure. The strain energy is roughly what that swelling would take off the solution energy, and hasn't been taken off. A route's highest saddle includes the making of any vacancy, and so is its activation energy in equilibrium, along its easiest direction. Routes and sites that aren't listed aren't compared, and may be lower.", "known_errors": "These solution energies haven't been checked against measurements. Interstitials' barriers in compounds haven't been checked against measurements. In tests, a final mesh 1.6 times as dense moved 9 solution energies by 0.03 eV on average (0.9% of their size, and 0.06 eV at most). Cells of twice the size moved 15 solution energies by 0.05 eV on average (1.4% of their size, and 0.19 eV at most). VASP in our DFT code's place moved 9 solution energies by 0.01 eV on average (0.3% of their size, and 0.03 eV at most).", "host": {"name": "Ta₄N₅", "structure": "rock salt with ordered vacancies on a fifth of the metal sites", "space_group": "I4/m (87)", "r²SCAN lattice constants, Å": [6.864, 6.864, 4.267], "r²SCAN bulk modulus, GPa": 311, "supercell": "135 sites, at least 12.6 Å from their images", "formation energy, eV per atom": {"r²SCAN": -1.26, "PBEsol": -1.26, "RPBE": -0.89, "optB86b-vdW": -1.26}, "r²SCAN mean Bader charges, e": {"Ta": 2.19, "N": -1.75}, "r²SCAN chemical potentials, in eV from the pure elements'": {"Ta-rich": {"Ta": 0.0, "N": -2.27}, "N-rich (where Ta vacancies cost nothing)": {"Ta": -1.96, "N": -0.7}}}, "sites": {"on the Ta site": {"solution energy, eV": {"against pure Ta": {"r²SCAN": 5.17, "PBEsol": 5.8, "RPBE": 4.98, "optB86b-vdW": 5.54}, "Ta-rich": {"r²SCAN": 5.17, "PBEsol": 5.8, "RPBE": 4.98, "optB86b-vdW": 5.54}, "N-rich (where Ta vacancies cost nothing)": {"r²SCAN": 3.22, "PBEsol": 2.96, "RPBE": 3.21, "optB86b-vdW": 2.98}}, "agreement": "r²SCAN, PBEsol, RPBE and optB86b-vdW put its value against pure Ta from 4.98 to 5.80 eV, a spread of 16% of r²SCAN's value.", "in r²SCAN": {"guest's nearest atoms' distances, Å": {"N": [1.93, 1.97, 2.49]}, "guest's Bader charge, e": 0.09, "guest's Bader volume, Å³": 17.1, "guest's moment, μB": 0.0, "relaxation volume, Å³": 8.5, "those distances in the perfect crystal, Å": {"N": [2.07, 2.14, 2.14, 2.17, 2.2, 2.21]}, "guest's distance from the site, Å": 0.94, "largest move of a host atom, Å": 0.4, "strain energy of the fixed cell, eV": 0.05, "atoms around the guest (x y z from it, Å)": "N 0.59 1.61 0.88; N -0.21 -0.99 -1.69; N -2.40 0.05 0.68; N 1.95 -1.56 0.68; Ta 2.47 0.54 0.65; Ta -1.48 2.05 0.69; Ta -2.30 -0.20 -1.45; Ta 2.00 -1.42 -1.39; N -0.21 -0.88 2.85; N -1.71 1.99 -1.47; N -0.85 -2.86 0.66; N 2.64 0.68 -1.52; Ta -0.99 -2.86 -1.34"}}, "on the N site": {"solution energy, eV": {"against pure N": {"r²SCAN": 3.91, "PBEsol": 3.9, "RPBE": 3.3, "optB86b-vdW": 3.87}, "Ta-rich": {"r²SCAN": 1.64, "PBEsol": 1.63, "RPBE": 1.69, "optB86b-vdW": 1.6}, "N-rich (where Ta vacancies cost nothing)": {"r²SCAN": 3.2, "PBEsol": 3.9, "RPBE": 3.1, "optB86b-vdW": 3.64}}, "agreement": "r²SCAN, PBEsol, RPBE and optB86b-vdW put its value against pure N from 3.30 to 3.91 eV, a spread of 16% of r²SCAN's value.", "in r²SCAN": {"guest's nearest atoms' distances, Å": {"N": [2.46, 2.46, 2.52, 2.53], "Ta": [2.56, 2.56, 2.6, 2.61, 3.1, 3.11]}, "guest's Bader charge, e": -0.86, "guest's Bader volume, Å³": 18.1, "guest's moment, μB": 0.0, "relaxation volume, Å³": 8.5, "those distances in the perfect crystal, Å": {"Ta": [2.14, 2.14, 2.17, 2.2, 2.21]}, "guest's distance from the site, Å": 1.18, "largest move of a host atom, Å": 0.19, "strain energy of the fixed cell, eV": 0.05, "atoms around the guest (x y z from it, Å)": "N 1.00 -0.26 2.24; N 1.00 -0.26 -2.24; N 1.68 1.88 0.00; N 0.36 -2.50 0.00; Ta -1.05 0.51 2.28; Ta -1.05 0.51 -2.28; Ta -0.50 2.55 0.00; Ta -1.81 -1.89 0.01; Ta 0.28 -2.19 2.18; Ta 0.28 -2.19 -2.19; N -1.80 -1.60 -2.12; N -1.80 -1.60 2.12; N 3.09 -0.90 0.00; Ta 1.75 1.65 -2.21; Ta 1.75 1.66 2.22; N -0.31 2.52 -2.12; N -0.31 2.52 2.12; Ta -3.10 1.17 0.00", "each Wyckoff site's energy over the lowest, with the quicker settings, eV": [["2b", 0.28], ["8h", 0.0]]}}, "added, as an interstitial": {"solution energy, eV": {"r²SCAN": 4.63, "PBEsol": 4.46, "RPBE": 4.61, "optB86b-vdW": 4.41}, "agreement": "r²SCAN, PBEsol, RPBE and optB86b-vdW put it from 4.41 to 4.63 eV, a spread of 5% of r²SCAN's value.", "in r²SCAN": {"form": "The guest lies off the sites, 1.5 Å from the nearest.", "guest's nearest atoms' distances, Å": {"N": [1.99, 2.42, 2.42, 2.42, 2.42]}, "guest's Bader charge, e": -0.05, "guest's Bader volume, Å³": 15.1, "guest's moment, μB": 0.0, "relaxation volume, Å³": 10.8, "atoms around the guest (x y z from it, Å)": "N 0.00 0.00 1.99; N -0.67 -2.23 -0.68; N 2.23 -0.67 -0.68; N -2.23 0.67 -0.69; N 0.67 2.23 -0.69; Ta 1.97 -0.75 1.61; Ta 0.75 1.97 1.61; Ta -0.75 -1.97 1.61; Ta -1.97 0.75 1.61; N 0.00 0.00 -2.76; Ta -2.77 -1.53 -0.67; Ta 1.53 -2.77 -0.67; Ta -1.53 2.78 -0.67; Ta 2.78 1.53 -0.67; N -2.79 -1.29 1.47; N 1.29 -2.79 1.47; N 2.79 1.29 1.47; N -1.29 2.79 1.47", "strain energy of the fixed cell, eV": 0.08}}}, "compared": {"Ta-rich": {"lowest of these sites": {"r²SCAN": "N site", "PBEsol": "N site", "RPBE": "N site", "optB86b-vdW": "N site"}, "each route's highest saddle over the guest on its lowest site, eV": {"as an interstitial": {"r²SCAN": 7.15, "PBEsol": 7.48, "RPBE": 6.95, "optB86b-vdW": 7.25}}}, "N-rich (where Ta vacancies cost nothing)": {"lowest of these sites": {"r²SCAN": "N site", "PBEsol": "Ta site", "RPBE": "N site", "optB86b-vdW": "Ta site"}, "each route's highest saddle over the guest on its lowest site, eV": {"as an interstitial": {"r²SCAN": 5.58, "PBEsol": 6.15, "RPBE": 5.53, "optB86b-vdW": 5.86}}}}, "run_times": ["r²SCAN relaxation of the perfect supercell, in our DFT code (135 atoms): 188 s on 16 vCPUs (AMD EPYC).", "r²SCAN single points at the full cutoff, on the fine mesh with a search for lower electronic states, and on the coarse mesh, in our DFT code, 3 runs (135 atoms): 1,738 to 2,028 s each on 16 vCPUs (AMD EPYC 9755).", "single points in PBEsol, RPBE, optB86b-vdW, in our DFT code, 3 runs (135 atoms): 297 to 560 s each on 8 vCPUs (AMD EPYC, Intel Xeon).", "relaxations of a reference crystal or molecule in each functional, in our DFT code, 8 runs (1 to 9 atoms): 7 to 374 s each on 8 vCPUs (AMD EPYC, Intel Xeon).", "a search for single sites' forms with the learned potential PET-MAD-S 1.6, which only proposes structures, 2 runs (135 atoms): 205 to 214 s each on 4 vCPUs (AMD EPYC).", "r²SCAN relaxations of one site, in our DFT code, 2 runs (135 atoms): 411 to 444 s each on 8 vCPUs (AMD EPYC, Intel Xeon).", "a search for forms and paths with the learned potential PET-MAD-S 1.6, which only proposes structures, 2 runs (136 atoms): 2,763 to 3,057 s each on 8 vCPUs (AMD EPYC).", "a stretch of the search for the lowest path, which is many r²SCAN relaxations and elastic bands, in our DFT code, 11 runs (136 atoms): 2,267 to 3,829 s each on 16 vCPUs (AMD EPYC, AMD EPYC 9755, Intel Xeon).", "a search for forms and paths with the learned potential PET-OMat-S 1.0, which only proposes structures (136 atoms): 3,887 s on 8 vCPUs (Intel Xeon).", "a stretch of the search for the lowest path, which is many r²SCAN relaxations and elastic bands, in our DFT code (136 atoms): 15 s on one H100.", "r²SCAN single points at the full cutoff, on the fine mesh with a search for lower electronic states, and on the coarse mesh, in our DFT code, 4 runs (136 atoms): 38 to 53 s each on one H100.", "single points in PBEsol, RPBE, optB86b-vdW, in our DFT code (136 atoms): 29 s on one H100."]}